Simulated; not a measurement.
{"formula": "BiO(NO3)", "space_group": "Pcca", "property": "orbital make-up of the electronic states", "method": {"name": "r²SCAN+rVV10, with Löwdin's projections of the states", "program": "our DFT code", "known_error": "In our tests on 61 crystals, our DFT code and VASP agreed within 0.05 eV on a centre and 1 point on a share nine times in ten, but another choice of orbitals often changes a share by 10 to 60% of itself, and typically moves a centre by 0.1 eV, or by 0.3 for an early metal's d and 0.7 for a metal's p."}, "notes": ["Our DFT code projects the states on free atoms' orbitals, made orthogonal by Löwdin's method, and our own script averages over energy, so counts and shares are approximate.", "A shell's centre is the mean energy of the middle 80% of its filled states, over all its element's atoms, and its marks are the means around their 10% and 90% points. Its count includes its share of the bonds, so a formally empty shell has one too.", "What a shell has below the lowest energy that is counted, as in the 2s bands of N, O and F, is left out, so its count can be short.", "Energies are from the valence-band top, and states are counted down to −12 eV, or −17 for Bi 6s. A shell may have gaps between its marks, so its centre is a mean and needn't be a level. Weight in a distant band can pull a mark far out, and the centre too.", "The shares of the highest filled and the lowest empty state are means over any states that are degenerate with them. Those within 0.3 eV can differ, since a flatter band nearby can outweigh that state.", "The rest of the states lies in shells that aren't named, such as most elements' outer s, or in no orbital, as between the atoms.", "These states are calculated without spin–orbit coupling, which would split Bi 6p.", "The remaining notes are on the crystal's structure and ground state.", "Without spin–orbit coupling, a wide gap in r²SCAN+rVV10 of an oxide of Bi is typically within about 10% of the measured edge of absorption.", "With spin–orbit coupling a gap in r²SCAN+rVV10 is usually too narrow, so it needn't be nearer the real one than the gap without."], "structure": {"cell": {"a": 5.63, "b": 9.223, "c": 5.646}, "sites": [["Bi", "4c", 0, 0.1321, 0.25], ["N", "4c", 0, 0.6366, 0.25], ["O", "4c", 0, 0.5067, 0.25], ["O", "4d", 0.25, 0, 0.0141], ["O", "8f", 0.1351, 0.2896, 0.8878]], "relaxed_in": "r²SCAN+rVV10", "starting_structure": "a guess, made by putting other elements into another crystal's structure, and relaxing or resizing it with learned potentials"}, "values": {"filled_shells": {"Bi 6s": {"electrons_per_atom": 1.8, "centre_eV": -7.97, "lower_mark_eV": -10.7, "upper_mark_eV": -0.7}, "Bi 6p": {"electrons_per_atom": 1.3, "centre_eV": -3.84, "lower_mark_eV": -8.7, "upper_mark_eV": -1.5}, "N 2p": {"electrons_per_atom": 1.8, "centre_eV": -7.79, "lower_mark_eV": -8.8, "upper_mark_eV": -6.7}, "O 2p": {"electrons_per_atom": 4.6, "centre_eV": -3.02, "lower_mark_eV": -8.4, "upper_mark_eV": -0.4}}, "shares_within_0.3_eV_of_the_valence_band_top_percent": {"O 2p": 94, "Bi 6s": 4, "Bi 6p": 1, "the rest": 1}, "shares_within_0.3_eV_of_the_conduction_band_bottom_percent": {"O 2p": 35, "Bi 6p": 32, "N 2p": 26, "the rest": 7}, "shares_of_the_highest_filled_state_percent": {"O 2p": 94, "Bi 6s": 5, "Bi 6p": 1, "the rest": 1}, "shares_of_the_lowest_empty_state_percent": {"Bi 6p": 38, "O 2p": 32, "N 2p": 24, "the rest": 7}}, "ground_state": {"method": "r²SCAN+rVV10", "program": "our DFT code", "energy_above_hull_meV_per_atom": 0, "magnetic_order": "none"}, "run_times": {"this_property": ["Our DFT code, r²SCAN+rVV10 single point with density of states (24 atoms, 75 k-points, 600-point k-mesh for the density of states): 34 s on 16 vCPUs (AMD EPYC)."]}}